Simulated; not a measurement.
{"property": "how strain changes a point defect's energies", "host": "zinc-blende GaAs", "formula": "GaAs", "defect": "As on a site of Ga paired with an interstitial H", "symbol": "As_Ga–H_i", "method": "Plane-wave PAW DFT, in a supercell of 256 sites with one k-point away from Γ, Gaussian smearing of 0.01 eV and no symmetry, at 0 K and without vibrations, dispersion or spin–orbit coupling. Each charge starts from its own lowest site, structure and spin, which a search of many sites, rebonded shapes and random moves had found in r²SCAN and HSE06, without strain and with an older build. HSE06 relaxed the atoms to 0.005 eV/Å without strain, and to 0.01 at each strain of the series. DD-r²SCAN and r²SCAN each moved the atoms again, without strain. Each method has its own lattice and elastic constants, and its cutoff's middle is 510 eV in HSE06, 570 eV in DD-r²SCAN and 570 eV in r²SCAN. DD-r²SCAN is a dielectric-dependent global hybrid on r²SCAN, whose 8.6% of exact exchange is the inverse of r²SCAN's optical permittivity. G₀W₀ gives only the slope of the host's gap, on r²SCAN's orbitals and lattice and among 6×6×6 k-points, and warned that its gap or screening isn't converged. Each relaxed cell was searched for lower electronic states. A strained one starts from the unstrained structure and magnetic order, so another form may come lower under strain. Dipoles come from the stress less the perfect supercell's, averaged over the defect's own symmetry. Charged formation energies have Kumagai and Oba's correction, with r²SCAN's static permittivity and its slope in the strain. Their dipoles take the band edge's own slope, in place of the program's estimated offset.", "known_error": "Against measurements, and as a share of their mean size, HSE06 missed the volumes of 12 dopants in Si, Ge, GaAs and diamond by 20% on average, the pressure shifts of 16 levels in Si, Ge, GaAs and InP by 19%, and the traceless dipoles of 6 defects in Si and diamond by 26%, with every clear sign right. Most of those levels' shifts are largely the band's own. No other host was checked, and so no oxide or nitride.", "definitions": "Strain and stress are positive in tension. The conventional cell's a lies along x and its b in the plane of x and y, and tensors are listed as xx, yy, zz, yz, xz and xy. The elastic dipole is minus the formation energy's slope in the strain, with the atoms' chemical potentials fixed. The relaxation volume is that energy's slope in the pressure, where 1 Å³ is 6.24 meV/GPa. It's the crystal's change of volume at a fixed number of sites. An atom's listed neighbours are only its nearest, and may leave out bonds that are over about a tenth longer. A charged defect's values depend on where its electrons go, and have the Fermi level tied to the valence band's top unless they name the conduction band. Where a strain splits either edge, dipoles and slopes take its mean, while the series takes the highest valence state and the lowest conduction one. Under biaxial strain the crystal is a film on the named plane with a free face, and under uniaxial stress a bar along the named direction with free sides, both by linear elasticity. Slopes are for the printed orientation under each equivalent plane or direction. The series takes at each sign the one that lowers the energy most, as if the defect could turn. Each charge is oriented and turned by itself, so the difference of two charges' printed slopes needn't be a level's.", "notes": [], "host_crystal": {"space_group": "F-43m", "a_b_c_Å": {"HSE06": [5.683, 5.683, 5.683], "DD-r²SCAN": [5.658, 5.658, 5.658], "r²SCAN": [5.668, 5.668, 5.668]}, "volume_per_atom_Å3": {"HSE06": 22.95, "DD-r²SCAN": 22.64, "r²SCAN": 22.76}, "bulk_modulus_GPa": {"HSE06": 72, "DD-r²SCAN": 75, "r²SCAN": 72}, "elastic_constants_in_HSE06_GPa": {"C11": 117, "C12": 50, "C44": 60}, "band_gap_eV": {"HSE06": 1.29, "DD-r²SCAN": 1.4, "r²SCAN": 0.96}, "gap_under_pressure_meV_per_GPa": {"HSE06": 118.0, "DD-r²SCAN": 113.3, "r²SCAN": 110.7, "G₀W₀": 123.9}, "dipole_to_add_per_unit_charge_for_the_conduction_band_in_HSE06_eV": [8.5, 8.5, 8.5, 0.0, 0.0, 0.0]}, "states": [{"charge": 1, "net_spin_μB": 0, "structure_in_HSE06": {"point_group_within_0.04_Å": "3m", "in_words": "One H lies between the sites, with 1 As at 1.53 Å. One As has 3 As at 2.48 Å, and lies on a site of Ga, which in the perfect crystal has 4 neighbours at a mean 2.46 Å. One As has 1 H at 1.53 Å and 3 Ga at 2.46 Å, and lies 0.67 Å from a site of As, which in the perfect crystal has 4 neighbours at a mean 2.46 Å.", "nearest_atoms_Å": ["As 0.30 0.30 -0.30", "H 1.18 1.18 -1.18", "As -1.48 -1.48 1.48", "Ga 1.43 1.43 1.58", "Ga -1.58 1.43 -1.43", "Ga 1.43 -1.58 -1.43", "As -2.96 -2.96 0.16", "As -0.16 -2.96 2.96", "As -2.96 -0.16 2.96"]}, "Bader_charges_and_volumes_in_HSE06": "H -0.28 e and 5.7 Å³; As +0.09 e and 25.7 Å³; As -0.33 e and 25.8 Å³; the perfect host's As -0.81 e and 29.4 Å³; the perfect host's Ga +0.81 e and 16.5 Å³", "elastic_dipole_eV": {"HSE06": [5.3, 5.3, 5.3, -2.5, -2.5, 2.5], "DD-r²SCAN": [5.8, 5.8, 5.8, -2.6, -2.6, 2.6], "r²SCAN": [5.8, 5.8, 5.8, -2.5, -2.5, 2.5]}, "relaxation_volume_Å3": {"HSE06": 11.7, "DD-r²SCAN": 12.4, "r²SCAN": 12.8}, "relaxation_volume_with_the_Fermi_level_at_the_conduction_band_Å3": {"HSE06": 30.6, "DD-r²SCAN": 30.6, "r²SCAN": 30.5}, "slopes_of_the_formation_energy": {"meV_per_%_of_biaxial_strain": {"(0 0 1), (0 1 0), (1 0 0)": {"HSE06": -61, "DD-r²SCAN": -67, "r²SCAN": -66}}, "meV_per_%_of_strain_under_uniaxial_stress": {"[1 1 0], [1 0 -1], [0 1 -1]": {"HSE06": -55, "DD-r²SCAN": -59, "r²SCAN": -58}, "[1 -1 0], [0 1 1], [1 0 1]": {"HSE06": -4, "DD-r²SCAN": -6, "r²SCAN": -7}}}}, {"charge": -1, "net_spin_μB": 0, "structure_in_HSE06": {"point_group_within_0.04_Å": "3m", "in_words": "One H lies between the sites, with 1 As at 1.57 Å. One As has 1 H at 1.57 Å, 3 As at 2.58 Å and 1 As at 2.97 Å, and lies 0.57 Å from a site of Ga, which in the perfect crystal has 4 neighbours at a mean 2.46 Å.", "nearest_atoms_Å": ["H 0.45 0.45 0.45", "As -0.45 -0.45 -0.45", "As 0.78 0.78 -2.36", "As -2.36 0.78 0.78", "As 0.78 -2.36 0.78", "As -2.17 -2.17 -2.17"]}, "Bader_charges_and_volumes_in_HSE06": "H -0.34 e and 6.3 Å³; As +0.50 e and 20.7 Å³", "elastic_dipole_eV": {"HSE06": [6.4, 6.4, 6.4, 0.4, 0.4, 0.4], "DD-r²SCAN": [6.7, 6.7, 6.7, 0.4, 0.4, 0.4], "r²SCAN": [6.6, 6.6, 6.6, 0.4, 0.4, 0.4]}, "relaxation_volume_Å3": {"HSE06": 14.1, "DD-r²SCAN": 14.4, "r²SCAN": 14.6}, "relaxation_volume_with_the_Fermi_level_at_the_conduction_band_Å3": {"HSE06": -4.8, "DD-r²SCAN": -3.8, "r²SCAN": -3.2}, "slopes_of_the_formation_energy": {"meV_per_%_of_biaxial_strain": {"(0 0 1), (0 1 0), (1 0 0)": {"HSE06": -73, "DD-r²SCAN": -77, "r²SCAN": -75}}, "meV_per_%_of_strain_under_uniaxial_stress": {"[1 1 0], [0 1 1], [1 0 1]": {"HSE06": -40, "DD-r²SCAN": -42, "r²SCAN": -41}, "[1 -1 0], [1 0 -1], [0 1 -1]": {"HSE06": -32, "DD-r²SCAN": -34, "r²SCAN": -33}}}}], "levels": [{"transition": "(+1/-1)", "above_the_valence_band_eV": {"HSE06": 1.09, "DD-r²SCAN": 1.05, "r²SCAN": 0.81}, "growth_of_its_distance_from_the_valence_band_meV_per_GPa": {"HSE06": 8, "DD-r²SCAN": 6, "r²SCAN": 5}, "growth_of_its_distance_from_the_conduction_band_meV_per_GPa": {"HSE06": 110, "DD-r²SCAN": 107, "r²SCAN": 105}}], "agreement_of_the_methods": "Each of the defect's volumes and slopes has 3 methods. Of the 11 that aren't close to zero, they agree on every sign, and their range is a median 5% of the largest size. They agree on the order of the charges' volumes.", "series_in_HSE06": {"hydrostatic_pressure": {"volume_change_%": [-1.5, 0.0, 1.5], "pressure_GPa": [1.12, 0.0, -1.04], "band_gap_eV": [1.413, 1.285, 1.158], "charge_+1": {"change_in_formation_energy_meV": [80, 0, -78], "the_same_at_the_conduction_band_meV": [208, 0, -206], "mean_distance_from_H_to_its_1_nearest_As_Å": [1.527, 1.526, 1.526], "mean_distance_from_As_to_its_3_nearest_As_Å": [2.465, 2.475, 2.485], "mean_distance_from_As_to_its_1_nearest_H_Å": [1.527, 1.526, 1.526]}, "charge_-1": {"change_in_formation_energy_meV": [94, 0, -96], "mean_distance_from_H_to_its_1_nearest_As_Å": [1.568, 1.567, 1.565], "mean_distance_from_As_to_its_1_nearest_H_Å": [1.568, 1.567, 1.565]}, "(+1/-1)_above_the_valence_band_eV": [1.096, 1.089, 1.08]}, "biaxial_strain_on_(0 0 1)_unless_another_is_named": {"strain_%": [-2.0, -1.0, 0.0, 1.0, 2.0], "stress_GPa": [-2.67, -1.29, 0.0, 1.2, 2.32], "volume_change_per_unit_strain": 1.15, "band_gap_eV": [1.393, 1.343, 1.285, 1.115, 0.947], "rise_of_the_valence_top_beyond_its_mean_slope_meV": [83, 39, 0, 72, 139], "what_spin–orbit_coupling_would_add_to_that_rise_meV": [1, 0, 0, -30, -49], "charge_+1": {"change_in_formation_energy_meV": [194, 97, 0, 8, 9], "the_same_at_the_conduction_band_meV": [301, 155, 0, -162, -329], "mean_distance_from_H_to_its_1_nearest_As_Å": [1.526, 1.527, 1.526, 1.526, 1.526], "mean_distance_from_As_to_its_3_nearest_As_Å": [2.461, 2.468, 2.475, 2.482, 2.489], "mean_distance_from_As_to_its_1_nearest_H_Å": [1.526, 1.527, 1.526, 1.526, 1.526]}, "charge_-1": {"change_in_formation_energy_meV": [29, 26, 0, -152, -314], "mean_distance_from_H_to_its_1_nearest_As_Å": [1.569, 1.568, 1.567, 1.565, 1.563], "mean_distance_from_As_to_its_1_nearest_H_Å": [1.569, 1.568, 1.567, 1.565, 1.563]}, "(+1/-1)_above_the_valence_band_eV": [1.007, 1.054, 1.089, 1.009, 0.928]}, "uniaxial_stress_along_[1 1 0]_unless_another_is_named": {"strain_%": [-1.0, 0.0, 1.0], "stress_GPa": [-1.25, 0.0, 1.19], "volume_change_per_unit_strain": 0.56, "band_gap_eV": [1.271, 1.285, 1.201], "rise_of_the_valence_top_beyond_its_mean_slope_meV": [60, 0, 34], "what_spin–orbit_coupling_would_add_to_that_rise_meV": [-25, 0, -7], "charge_+1": {"direction": ["[1 -1 0]", null, "[1 1 0]"], "change_in_formation_energy_meV": [63, 0, -23], "the_same_at_the_conduction_band_meV": [49, 0, -107], "mean_distance_from_H_to_its_1_nearest_As_Å": [1.526, 1.526, 1.525], "mean_distance_from_As_to_its_3_nearest_As_Å": [2.469, 2.475, 2.477], "mean_distance_from_As_to_its_1_nearest_H_Å": [1.526, 1.526, 1.525]}, "charge_-1": {"direction": ["[1 -1 0]", null, "[1 1 0]"], "change_in_formation_energy_meV": [-35, 0, -79], "mean_distance_from_H_to_its_1_nearest_As_Å": [1.565, 1.567, 1.564], "mean_distance_from_As_to_its_1_nearest_H_Å": [1.565, 1.567, 1.564]}, "(+1/-1)_above_the_valence_band_eV": [1.04, 1.089, 1.061]}}, "run_times": ["HSE06 relaxation and search for lower states of the perfect supercell, in the DFT code (256 atoms): 126 s on one H200.", "HSE06 relaxation and search for lower states, in the DFT code, 2 runs (257 atoms): 143 to 145 s each on one H200.", "HSE06 relaxations and searches for lower states under strain of the perfect supercell, in the DFT code (256 atoms): 252 s on one H100.", "HSE06 relaxations and searches for lower states under strain of the perfect supercell, in the DFT code, 3 runs (256 atoms): 242 to 459 s each on one H200.", "HSE06 relaxations and searches for lower states under strain, in the DFT code, 2 runs (257 atoms): 1,064 to 1,097 s each on one H200.", "DD-r²SCAN relaxation and search for lower states of the perfect supercell, in the DFT code (256 atoms): 180 s on one H100.", "DD-r²SCAN relaxation and search for lower states, in the DFT code, 2 runs (257 atoms): 182 to 197 s each on one H200.", "r²SCAN relaxation and search for lower states of the perfect supercell, in the DFT code (256 atoms): 332 s on 32 vCPUs (AMD EPYC).", "r²SCAN relaxation and search for lower states, in the DFT code, 2 runs (257 atoms): 612 to 691 s each on 32 vCPUs (AMD EPYC)."]}